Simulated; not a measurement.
{"formula": "Ra3Si2B6O16", "space_group": "P-1", "property": "orbital make-up of the electronic states", "method": {"name": "r²SCAN, with Löwdin's projections of the states", "program": "our DFT code", "known_error": "In our tests on 61 crystals, our DFT code and VASP agreed within 0.05 eV on a centre and 1 point on a share nine times in ten, but another choice of orbitals often changes a share by 10 to 60% of itself, and typically moves a centre by 0.1 eV, or by 0.3 for an early metal's d and 0.7 for a metal's p."}, "notes": ["Our DFT code projects the states on free atoms' orbitals, made orthogonal by Löwdin's method, and our own script averages over energy, so counts and shares are approximate.", "A shell's centre is the mean energy of the middle 80% of its filled states, over all its element's atoms, and its marks are the means around their 10% and 90% points. Its count includes its share of the bonds, so a formally empty shell has one too.", "What a shell has below the lowest energy that is counted, as in the 2s bands of N, O and F, is left out, so its count can be short.", "Energies are from the valence-band top, and states are counted down to −12 eV. A shell may have gaps between its marks, so its centre is a mean and needn't be a level. Weight in a distant band can pull a mark far out, and the centre too.", "The shares of the highest filled and the lowest empty state are means over any states that are degenerate with them. Those within 0.3 eV can differ, since a flatter band nearby can outweigh that state.", "The empty d shell of Ra is projected on for the shares, and not for the counts.", "The d shell of Ra is wide enough to take in part of the neighbours' states, so its weight in the filled states can be too high.", "The values leave out spin–orbit coupling.", "The remaining notes are on the crystal's structure and ground state.", "Nearly all the compounds of Ra from which the hull is built are copies of like elements' compounds, so a missing competing phase is likelier than usual.", "The gap in r²SCAN is typically 20 to 30% too narrow, by our tests."], "caution": "Some of these results are doubtful; see the notes after them.", "structure": {"cell": {"a": 5.068, "b": 7.75, "c": 8.674, "alpha": 77.15, "beta": 77.71, "gamma": 87.37}, "sites": [["Ra", "1a", 0, 0, 0], ["Ra", "2i", 0.1219, 0.5766, 0.7308], ["Si", "2i", 0.2567, 0.1695, 0.5626], ["B", "2i", 0.3196, 0.7712, 0.2924], ["B", "2i", 0.4749, 0.2998, 0.9797], ["B", "2i", 0.4815, 0.0949, 0.2572], ["O", "2i", 0.0347, 0.7382, 0.3887], ["O", "2i", 0.2103, 0.3266, 0.9961], ["O", "2i", 0.2784, 0.9703, 0.6693], ["O", "2i", 0.2929, 0.1808, 0.3703], ["O", "2i", 0.3452, 0.6594, 0.1719], ["O", "2i", 0.367, 0.9538, 0.2085], ["O", "2i", 0.4036, 0.7707, 0.8896], ["O", "2i", 0.4904, 0.2881, 0.596]], "relaxed_in": "r²SCAN", "starting_structure": "a guess, made by putting other elements into another crystal's structure, with its cell estimated from like compounds, by learned potentials and a fit to DFT's volumes"}, "values": {"filled_shells": {"Si 3p": {"electrons_per_atom": 1.0, "centre_eV": -5.18, "lower_mark_eV": -8.1, "upper_mark_eV": -2.3}, "B 2p": {"electrons_per_atom": 1.1, "centre_eV": -5.45, "lower_mark_eV": -8.2, "upper_mark_eV": -2.6}, "O 2p": {"electrons_per_atom": 5.1, "centre_eV": -3.06, "lower_mark_eV": -7.4, "upper_mark_eV": -0.7}}, "shares_within_0.3_eV_of_the_valence_band_top_percent": {"O 2p": 93, "Ra 6d": 3, "the rest": 3}, "shares_within_0.3_eV_of_the_conduction_band_bottom_percent": {"Ra 6d": 11, "O 2p": 3, "B 2p": 2, "the rest": 83}, "shares_of_the_highest_filled_state_percent": {"O 2p": 94, "Ra 6d": 1, "the rest": 5}, "shares_of_the_lowest_empty_state_percent": {"Ra 6d": 8, "B 2p": 2, "O 2p": 2, "the rest": 88}}, "ground_state": {"method": "r²SCAN", "program": "our DFT code", "energy_above_hull_meV_per_atom": 0, "magnetic_order": "none"}, "notes_on_the_results": {"notes": ["The rest of the states lies in shells that aren't named, such as most elements' outer s, or in no orbital, as between the atoms. At the conduction-band bottom it is so large that the named shells are a poor description. Most metals' empty p shells aren't projected on, so their neighbours' counts and shares take in part of that weight."]}, "run_times": {"this_property": ["Our DFT code, r²SCAN single point with density of states, 2 runs (27 atoms, 60 k-points, 616-point k-mesh for the density of states): 68 s to 1.8 min each on 16 vCPUs.", "Of these, the runs added for the analysis of the shells (methods run: r²SCAN) used 29 vCPU-minutes.", "Of these, the runs added for the analysis of the band edges (methods run: r²SCAN) used 18 vCPU-minutes.", "A calculation may also rest on runs that weren't added for it."]}}